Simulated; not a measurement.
{"formula": "Zn(HSeO3)2", "space_group": "P2_1/c", "property": "band gap", "method": {"name": "HSE06, without phonons or spin–orbit coupling, but for the values that name the coupling", "program": "dft", "known_error": "In our tests on crystals other than halides to which it gave 4 to 6 eV, HSE06 missed 14 measured band gaps by 0.4 eV on average, nearly always too narrow, and 28 edges of absorption by as much, either way."}, "notes": ["HSE06's band edges were sought on its k-mesh, at points where the ground state's bands lie at or near their edges, and where its own levels pointed to a narrower gap. So a place that symmetry doesn't fix is usually taken from those bands, and is only rough.", "Coordinates of k are in the reciprocal axes of the conventional cell."], "structure": {"cell": {"a": 5.568, "b": 5.313, "c": 10.403, "beta": 120.66}, "sites": [["Zn", "2a", 0, 0, 0], ["H", "4e", 0.301, 0.034, 0.5327], ["Se", "4e", 0.3195, 0.6878, 0.3335], ["O", "4e", 0.1626, 0.5651, 0.7237], ["O", "4e", 0.2669, 0.742, 0.4784], ["O", "4e", 0.3202, 0.2088, 0.5742]], "relaxed_in": "r²SCAN", "starting_structure": "a guess, made by putting other elements into another crystal's structure, and relaxing or resizing it with learned potentials"}, "values": {"band_gap_eV": 5.9, "gap_type": "indirect, but nearly direct", "valence_top_at": "near k = (0.22, 0.26, −0.09)", "conduction_bottom_at": "zone-boundary point k = (0.5, 0, 0)", "least_direct_gap_eV": 5.92, "least_direct_gap_at": "zone-boundary point k = (0.5, 0, 0)", "band_gap_with_spin_orbit_eV": 5.89}, "ground_state": {"method": "r²SCAN", "program": "dft", "energy_above_hull_meV_per_atom": 0, "band_gap_eV": 4.69, "magnetic_order": "none"}, "notes_on_the_results": {"notes": ["The gap with spin–orbit coupling is HSE06's, less the 0.01 eV that the coupling takes from the gap in r²SCAN on this structure."]}, "run_times": {"this_property": ["HSE06 single point with band energies (22 atoms, 24 k-points, bands at 5 k-points): 36 s on 16 vCPUs (Intel Xeon).", "r²SCAN+SOC single point with band energies (22 atoms, 36 k-points, with a search for the band edges over many further k-points): 22 s on 16 vCPUs (Intel Xeon).", "Together these used 15 vCPU-minutes.", "Of these, the runs added for a study of the band edges with spin–orbit coupling (methods run: r²SCAN+SOC) used 5.9 vCPU-minutes.", "A calculation may also rest on runs that weren't added for it."]}}